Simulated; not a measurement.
{"formula": "ZnSnTeO6", "space_group": "P321", "property": "phonon spectrum", "method": {"name": "harmonic phonons by finite displacements in r²SCAN", "program": "The DFT code for the forces and phonopy 4.13 for the interpolation, with our own scripts for the force constants and sums", "known_error": "In our tests of r²SCAN on insulators without moments, the highest optical frequency at Γ, without any longitudinal shift, was typically 1.3% from the measured one (91 crystals) and the entropy at 298 K 1.2% (62), with nine in ten within about 6 and 4%, but one soft polar mode was 30% too low."}, "notes": ["The force constants are from frozen waves at 4 distinct wavevectors, on a superlattice that is at least 9 Å across.", "The LO–TO splitting is from Born charges and ε∞ found by perturbation theory with r²SCAN.", "On a superlattice under 10 Å across the displacements may be off by 5% or more, since it has few of the long waves on which they rest.", "The sums over the modes are given whether or not the crystal survives to each temperature, and leave out anharmonicity and thermal expansion.", "An instability between the calculated wavevectors could be missed, as could a weak one to a uniform strain.", "The Debye temperature is that of a Debye spectrum with the same mean frequency, and can lie far from the usual one, which rests on the sound waves.", "The dispersion's lines are in the reciprocal axes of the conventional cell, and run from Γ up to the wave that doubles the primitive cell. A point with * is interpolated, which is least sure for the lowest branches, and can make a real mode imaginary. At ζ = 0 the longitudinal modes have their shift for that direction. On a superlattice under 10 Å across, a low mode with * can be off by half or more, as one was in our test of HfVGe.", "The values leave out spin–orbit coupling.", "The remaining notes are on the crystal's structure and ground state.", "The gap of an oxide of Zn, Cd, In or tetravalent Sn in r²SCAN is often half the real one."], "structure": {"cell": {"a": 8.767, "c": 4.685}, "sites": [["Zn", "3e", 0.3701, 0, 0], ["Sn", "3f", 0.6986, 0, 0.5], ["Te", "1a", 0, 0, 0], ["Te", "2d", "1/3", "2/3", 0.4872], ["O", "6g", 0.0935, 0.2097, 0.2259], ["O", "6g", 0.1225, 0.5852, 0.2623], ["O", "6g", 0.2217, 0.4543, 0.7167]], "relaxed_in": "r²SCAN", "starting_structure": "a guess, made by putting other elements into another crystal's structure, and relaxing or resizing it with learned potentials"}, "values": {"has_imaginary_modes": false, "highest_frequency_cm-1": 795, "optical_frequencies_at_gamma_cm-1": [106, 109, 109, 116, 116, 116, 118, 136, 136, 136, 150, 150, 150, 160, 165, 165, 182, 182, 212, 212, 213, 226, 240, 240, 262, 262, 262, 291, 291, 299, 302, 302, 317, 321, 321, 327, 327, 336, 351, 370, 370, 391, 394, 443, 443, 472, 472, 475, 497, 497, 498, 502, 522, 522, 538, 538, 583, 583, 596, 600, 609, 609, 614, 626, 629, 629, 659, 659, 680, 691, 691, 698, 700, 702, 702, 757, 757, 794], "frequencies_at_zone_boundary_cm-1": {"M": [63, 70, 70, 75, 93, 106, 117, 121, 126, 130, 135, 142, 144, 150, 154, 157, 158, 158, 162, 166, 186, 195, 210, 230, 241, 244, 249, 252, 265, 274, 280, 286, 290, 299, 302, 318, 322, 326, 327, 340, 341, 362, 372, 372, 388, 395, 442, 452, 483, 484, 489, 492, 494, 500, 513, 529, 531, 539, 562, 578, 592, 596, 600, 613, 616, 621, 625, 632, 645, 665, 676, 681, 684, 698, 698, 702, 705, 714, 761, 776, 794], "A": [83, 83, 95, 110, 110, 119, 122, 122, 130, 130, 135, 140, 140, 145, 145, 158, 158, 184, 188, 194, 194, 208, 213, 220, 220, 230, 230, 237, 237, 267, 267, 288, 288, 288, 298, 303, 327, 327, 342, 343, 346, 346, 381, 381, 384, 431, 431, 445, 470, 470, 471, 483, 483, 506, 506, 534, 539, 539, 544, 578, 578, 582, 588, 599, 599, 602, 622, 622, 658, 658, 670, 687, 687, 689, 699, 699, 712, 741, 759, 759, 795], "L": [88, 91, 93, 101, 110, 116, 118, 119, 121, 131, 135, 139, 146, 151, 153, 160, 168, 182, 189, 194, 198, 208, 210, 219, 221, 231, 232, 239, 240, 256, 273, 276, 283, 297, 306, 313, 318, 323, 337, 337, 342, 368, 373, 375, 391, 437, 439, 444, 465, 469, 478, 479, 481, 507, 512, 529, 533, 537, 570, 578, 580, 581, 585, 594, 598, 599, 626, 634, 643, 657, 679, 683, 686, 687, 699, 705, 708, 739, 759, 760, 794]}, "dispersion_cm-1": {"(ζ, 0, 0)": {"ζ = 0": [0, 0, 0, 106, 109, 109, 116, 116, 118, 119, 136, 136, 136, 150, 150, 151, 161, 165, 170, 182, 190, 212, 213, 213, 226, 240, 253, 262, 262, 262, 291, 291, 299, 302, 306, 317, 321, 323, 327, 336, 342, 351, 370, 378, 391, 394, 443, 449, 472, 475, 494, 497, 498, 502, 505, 522, 522, 538, 564, 583, 596, 600, 604, 609, 614, 626, 627, 629, 640, 659, 680, 690, 691, 698, 700, 702, 702, 706, 757, 778, 794], "ζ = 1/4*": [34, 37, 71, 95, 98, 101, 110, 118, 122, 124, 135, 138, 143, 150, 152, 156, 160, 164, 166, 184, 185, 200, 211, 224, 232, 242, 250, 258, 263, 265, 286, 290, 296, 301, 302, 317, 323, 325, 327, 339, 340, 357, 369, 377, 391, 393, 443, 451, 477, 479, 490, 495, 496, 501, 510, 525, 527, 539, 563, 580, 596, 599, 601, 608, 618, 623, 626, 630, 642, 662, 680, 685, 686, 698, 699, 702, 704, 711, 759, 777, 794], "ζ = 1/2": [63, 70, 70, 75, 93, 106, 117, 121, 126, 130, 135, 142, 144, 150, 154, 157, 158, 158, 162, 166, 186, 195, 210, 230, 241, 244, 249, 252, 265, 274, 280, 286, 290, 299, 302, 318, 322, 326, 327, 340, 341, 362, 372, 372, 388, 395, 442, 452, 483, 484, 489, 492, 494, 500, 513, 529, 531, 539, 562, 578, 592, 596, 600, 613, 616, 621, 625, 632, 645, 665, 676, 681, 684, 698, 698, 702, 705, 714, 761, 776, 794]}, "(ζ, ζ, 0)": {"ζ = 0": [0, 0, 0, 106, 109, 109, 116, 116, 118, 119, 136, 136, 136, 150, 150, 151, 161, 165, 170, 182, 190, 212, 213, 213, 226, 240, 253, 262, 262, 262, 291, 291, 299, 302, 306, 317, 321, 323, 327, 336, 342, 351, 370, 378, 391, 394, 443, 449, 472, 475, 494, 497, 498, 502, 505, 522, 522, 538, 564, 583, 596, 600, 604, 609, 614, 626, 627, 629, 640, 659, 680, 690, 691, 698, 700, 702, 702, 706, 757, 778, 794], "ζ = 1/3*": [67, 73, 73, 83, 87, 87, 119, 126, 126, 140, 140, 141, 150, 151, 151, 160, 160, 161, 165, 165, 166, 196, 196, 241, 243, 243, 250, 260, 260, 278, 278, 282, 292, 298, 298, 317, 323, 323, 328, 341, 341, 368, 369, 369, 388, 396, 448, 448, 484, 487, 487, 494, 495, 495, 515, 531, 531, 535, 569, 569, 595, 596, 596, 611, 618, 618, 630, 630, 646, 666, 677, 677, 684, 698, 698, 705, 705, 711, 769, 769, 794], "ζ = 1/2": [63, 70, 70, 75, 93, 106, 117, 121, 126, 130, 135, 142, 144, 150, 154, 157, 158, 158, 162, 166, 186, 195, 210, 230, 241, 244, 249, 252, 265, 274, 280, 286, 290, 299, 302, 318, 322, 326, 327, 340, 341, 362, 372, 372, 388, 395, 442, 452, 483, 484, 489, 492, 494, 500, 513, 529, 531, 539, 562, 578, 592, 596, 600, 613, 616, 621, 625, 632, 645, 665, 676, 681, 684, 698, 698, 702, 705, 714, 761, 776, 794]}, "(0, 0, ζ)": {"ζ = 0": [0, 0, 0, 107, 109, 109, 116, 116, 116, 121, 136, 136, 136, 150, 150, 160, 165, 165, 182, 182, 186, 212, 212, 215, 226, 240, 240, 262, 262, 262, 291, 291, 302, 302, 304, 321, 321, 327, 327, 335, 340, 351, 370, 370, 394, 399, 443, 443, 472, 472, 475, 497, 497, 498, 522, 522, 538, 538, 538, 583, 583, 600, 602, 609, 609, 626, 629, 629, 639, 659, 659, 691, 691, 697, 698, 702, 702, 756, 757, 757, 794], "ζ = 1/4*": [53, 55, 94, 103, 105, 110, 115, 116, 118, 129, 132, 141, 141, 146, 151, 158, 158, 172, 181, 189, 190, 213, 216, 220, 224, 231, 238, 240, 263, 271, 279, 280, 284, 301, 305, 319, 320, 330, 332, 335, 344, 351, 362, 387, 387, 421, 434, 440, 468, 480, 481, 487, 490, 501, 516, 519, 537, 539, 544, 581, 582, 589, 592, 597, 606, 609, 622, 641, 658, 659, 659, 675, 681, 693, 704, 706, 722, 737, 750, 769, 795], "ζ = 1/2": [83, 83, 95, 110, 110, 119, 122, 122, 130, 130, 135, 140, 140, 145, 145, 158, 158, 184, 188, 194, 194, 208, 213, 220, 220, 230, 230, 237, 237, 267, 267, 288, 288, 288, 298, 303, 327, 327, 342, 343, 346, 346, 381, 381, 384, 431, 431, 445, 470, 470, 471, 483, 483, 506, 506, 534, 539, 539, 544, 578, 578, 582, 588, 599, 599, 602, 622, 622, 658, 658, 670, 687, 687, 689, 699, 699, 712, 741, 759, 759, 795]}}, "density_of_states": {"bin_width_cm-1": 40, "percent_of_modes": [0, 2, 7, 11, 7, 6, 6, 7, 6, 5, 2, 4, 7, 4, 7, 5, 5, 6, 3, 3]}, "mean_frequency_cm-1": 387, "mean_frequency_by_element_cm-1": {"Zn": 152, "Sn": 209, "Te": 262, "O": 476}, "debye_temperature_of_the_mean_frequency_K": 742, "widest_gap_cm-1": 16, "branch_groups": [{"branches": 48, "range_cm-1": [0, 454], "kinetic_energy_percent": {"O": 48, "Zn": 19, "Sn": 18, "Te": 16}}, {"branches": 32, "range_cm-1": [465, 778], "kinetic_energy_percent": {"O": 93}}, {"branches": 1, "range_cm-1": [794, 795], "kinetic_energy_percent": {"O": 98}}], "zero_point_energy_meV_per_atom": 71.9, "vibrational_free_energy_meV_per_atom": {"50 K": 72, "100 K": 70, "200 K": 62, "298 K": 47, "600 K": -34, "1000 K": -196}, "vibrational_entropy_J_per_K_mol_atoms": {"50 K": 1.0, "100 K": 4.3, "200 K": 11.5, "298 K": 18.0, "600 K": 32.7, "1000 K": 44.7}, "isochoric_heat_capacity_J_per_K_mol_atoms": {"50 K": 2.5, "100 K": 7.2, "200 K": 14.2, "298 K": 18.3, "600 K": 22.8, "1000 K": 24.1}, "isochoric_specific_heat_at_298_K_J_per_g_K": 0.404, "mean_on_site_force_constant_N_per_m": {"Zn": 104, "Sn": 418, "Te": 756, "O": 245}, "rms_displacement_along_one_axis_at_298_K_Å": {"Zn": 0.083, "Sn": 0.061, "Te": 0.057, "O": 0.076}, "rms_displacement_along_one_axis_at_0_K_Å": {"Zn": 0.044, "Sn": 0.03, "Te": 0.028, "O": 0.053}, "rms_displacement_by_axis_at_298_K_Å": {"Zn": {"c": 0.083, "perpendicular to c": 0.083}, "Sn": {"c": 0.065, "perpendicular to c": 0.058}, "Te": {"c": 0.062, "perpendicular to c": 0.054}, "O": {"c": 0.08, "perpendicular to c": 0.075}}}, "ground_state": {"method": "r²SCAN", "program": "dft", "energy_above_hull_meV_per_atom": 0, "magnetic_order": "none"}, "notes_on_the_results": {"notes": ["The optical frequencies at Γ are without the shift of the longitudinal modes, which takes none above the highest.", "The zone's boundary is listed only where a wave doubles the cell. The softest mode there has 39% of its kinetic energy on Sn, 29% on Te, 22% on O and 10% on Zn, and moves the atoms mostly along c."]}, "run_times": {"this_property": ["r²SCAN single point (27 atoms, 96 k-points): 41 s on 4 vCPUs (AMD EPYC).", "r²SCAN single point, 127 runs: from 17 s (27 atoms, 96 k-points) to 53 s (54 atoms, 48 k-points) on 16 vCPUs (AMD EPYC), summing to 77 min.", "r²SCAN DFPT permittivity and Born charges with their ground state (27 atoms, 45 k-points, further k-points of its own for the field's response): 47 s on 16 vCPUs (AMD EPYC).", "phonopy, phonon spectrum and thermal properties from given force constants (27 atoms): 7 s on 4 vCPUs (AMD EPYC).", "phonopy, phonon density of states from given force constants (27 atoms): 4 s on 4 vCPUs (AMD EPYC).", "phonopy, phonon dispersion from given force constants (27 atoms): 2 s on 4 vCPUs (AMD EPYC).", "Together these used 21 vCPU-hours."]}}